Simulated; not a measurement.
{"formula": "Ti3Nb3Si2", "space_group": "R32", "property": "magnetic ground state among collinear orders", "method": {"name": "r²SCAN", "program": "dft", "known_error": "On metals with no moment on V to Ni or in an f shell in our tests, it told rightly whether a magnet has a net moment or is an antiferromagnet in 4 of 7, gave moments to 7 of 18 that have no magnetic order, and made weak magnets' moments several times too large. Its competing phases and elements may have used any of our builds. Put on one zero, their energies agreed within 0.13 meV per atom in nine of ten, but about one magnetic run in fifty ended in another state."}, "notes": ["The moments are spins alone, and a site's is that within a sphere whose radius is about 0.4 of its atom's shortest bond.", "The polarisation is averaged over about 0.1 eV."], "caution": "Some of these results are doubtful; see the notes after them.", "values": {"magnetic_order": "ferromagnetic", "kind_of_order_is_decided_in_this_method": false, "net_moment_μB_per_formula_unit": 1.02, "magnetisation_T": 0.093, "site_moments_μB": {"Ti": 0.21}, "spin_polarisation_at_fermi_level_percent": 5, "list_of_orders": [{"order": "parallel spins", "energy_meV_per_magnetic_atom": 0}, {"order": "spins opposed in 1/3 of the Ti–Ti pairs at 3.08 Å", "energy_meV_per_magnetic_atom": 2.6}, {"order": "spins opposed in 2/3 of the Ti–Ti pairs at 3.08 Å (0.2 μB on only 2/3 of the Ti)", "energy_meV_per_magnetic_atom": 4.4}, {"order": "no moments", "energy_meV_per_magnetic_atom": 6.5}]}, "structure": {"cell": {"a": 7.131, "c": 8.748}, "sites": [["Ti", "9d", 0.7457, 0, 0], ["Nb", "9e", 0.2504, 0, 0.5], ["Si", "6c", 0, 0, 0.2531]], "relaxed_in": "r²SCAN", "starting_structure": "a guess, made by putting other elements into another crystal's structure, and relaxing or resizing it with learned potentials"}, "ground_state": {"method": "r²SCAN", "program": "dft", "energy_above_hull_meV_per_atom": 96}, "notes_on_the_results": {"notes": ["By their coarse meshes of k-points, the list's energies can be several meV off.", "The magnetic order is undecided, since the lowest states are too close to rank with confidence. One of them has opposed spins and no net moment, and the values are for another. DFT often gives a metal weak moments that the real one lacks, so this one's may not be real.", "This is the lowest state found from seven collinear starts. The list's distances and energies, per Ti, are from rougher runs with fewer k-points, on the structure relaxed from parallel spins. With the two compared states relaxed and with the full k-points, the best other state lies 1.4 meV per Ti higher."]}}